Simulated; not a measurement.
{"series": "Core-level shifts of Ga in SiGe, ordered as zinc blende (the real alloy is random)", "what_changes": "its site, its partner and the charge", "about": "These values are gathered from the members' own records, and the series may have further members that aren't given here. A pair of members is compared in the methods that have both. The methods disagree on it if two put it in opposite orders, each by more than any stated margin, and it's otherwise too close to tell if one is within that margin. Signs are counted likewise. A percentage is null where the mean size is within the margin. Agreement between methods doesn't show that they're right.", "quantities": [{"quantity": "its Ga 2p shift, against the line of Ga_Si(-1) in the same crystal, in eV", "methods_and_checks": ["Each is a ΔSCF shift in VASP, with a whole core hole, on r²SCAN's structure in a cell of 216 sites, and is positive for a higher binding energy. A small v is a vacancy. This method missed its lab check: r²SCAN's shifts of hosts' atoms were a mean 56% off those measured for the same bonds at surfaces, at interfaces and in films, mostly too large at charged defects and too small at neutral ones, and its shifts of guests were 89% off. That of Si–H in silicon had the wrong sign, and no metal's line was checked. With one k-point, atoms that should be alike beside a deep defect in silicon can differ in their places and shifts, and the most shifted of them is the one given. This host's narrow gap probably gives it the same error."], "members": [{"member": "Ga_Si–H_i(0)", "note": "The Ga has 1 H at 1.70 Å and 3 Ge at 2.39 to 2.41 Å.", "r²SCAN": 0.84, "HSE06": 0.86, "PBEsol": 0.76}, {"member": "Ga_Si–O_i(-1)", "note": "The Ga has 4 Ge at 2.39 to 2.42 Å.", "r²SCAN": 0.03, "HSE06": 0.03, "PBEsol": 0.03}, {"member": "Ga_Si–P_Ge(0)", "note": "The Ga has 3 Ge at 2.42 to 2.43 Å and 1 P at 2.44 Å.", "r²SCAN": 0.66, "HSE06": 0.67, "PBEsol": 0.6}, {"member": "Ga_Si–Sb_Si(0)", "note": "The Ga has 4 Ge at 2.41 to 2.42 Å.", "r²SCAN": 0.3, "HSE06": 0.3, "PBEsol": 0.28}], "agreement": {"margin": 0.1, "all methods": {"on_each_member's_sign": {"agree": 3, "disagree": 0, "too_close_to_tell": 1}, "on_each_pair's_order": {"agree": 6, "disagree": 0}}, "HSE06 against r²SCAN": {"on_each_member's_sign": {"agree": 3, "disagree": 0, "too_close_to_tell": 1}, "on_each_pair's_order": {"agree": 6, "disagree": 0}, "mean_difference": 0.0075, "mean_absolute_difference_as_percent_of_the_mean_size": 1.6, "mean_absolute_difference_in_changes_between_members_as_percent_of_their_mean_size": 2.5}, "PBEsol against r²SCAN": {"on_each_member's_sign": {"agree": 3, "disagree": 0, "too_close_to_tell": 1}, "on_each_pair's_order": {"agree": 6, "disagree": 0}, "mean_difference": -0.04, "mean_absolute_difference_as_percent_of_the_mean_size": 8.7, "mean_absolute_difference_in_changes_between_members_as_percent_of_their_mean_size": 10.0}}}]}